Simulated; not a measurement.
{"property": "nucleation of a metal on a surface: a small cluster, flat against heaped", "metal": "Ag", "atoms": 6, "substrate": "bare β-Si₃N₄(0001)", "series": ["Ag clusters on bare β-Si₃N₄(0001), by the number of atoms", "Clusters of 6 atoms on bare β-Si₃N₄(0001), by the metal", "Clusters of 6 Ag atoms, by the substrate"], "slab": "The slab was cut from the bulk crystal, with five atomic planes. Its lowest layers are held at the bulk's places, and their cut bonds are capped with H. Its top was annealed with the learned potential PET-MAD-S 1.6, and r²SCAN+rVV10 then chose among several forms. Its cell has 123 atoms. This is the cleaved face, whose threefold Si and twofold N atoms have states in the gap. The crystal's own narrow channels run straight through the slab, to its held back. So a structure in which the slab's atoms have moved far can count some of that gain as binding.", "method": "Plane-wave PAW DFT, with a dipole correction, a 2×2 k-mesh and 0.03 eV of Gaussian smearing, from which the energies are extrapolated to none. r²SCAN+rVV10 (cutoff 510 eV) chose the structures. PBEsol (510 eV) and rev-vdW-DF2 (510 eV) relaxed those again wherever they give a value, with no wider search. All are on r²SCAN+rVV10's lattice. HSE06+D3(BJ) (510 eV) gives single points on r²SCAN+rVV10's structures. In the DFT code each final energy had a search for lower electronic states with collinear spins, which doesn't try every magnetic order. There is no spin–orbit, zero-point or thermal term, and no vibrations were calculated. The free atom is in each method's lowest state, which needn't be the real atom's.", "search": "The learned potentials PET-MAD-S v1.6.0 and PET-OMat-S v1.0.0 (with D3) and a third one relaxed 490 random, grown and altered starts, and any that split or came within 4.3 Å of its periodic image was dropped. r²SCAN+rVV10 at 450 eV on a 1×1 k-mesh shifted off Γ began to relax 21 of their low structures, and went on with 5, of which 3 had the full settings. A potential also chose some of the relaxations' steps, but every structure here ends on DFT's own forces (at most 0.06 eV/Å, or 0.08 in the other relaxed methods).", "definitions": "A cluster is heaped if an atom sits on top of others, or stands over 1.2 Å above one and clearly further from the slab, so an upright one counts. Any other is called flat, and can be tilted, puckered or even three-dimensional. Either may be a saddle. One under which a bond of the slab has parted counts apart, as reacted. Reactions, alloying and defects weren't searched for. But for their difference, the energies are of the lower of flat and heaped, and a positive binding is a gain.", "known_errors": "This method missed our own marks against measurements. In r²SCAN+rVV10, dimers' binding on metals had a median error of 47% (0.09 eV; always guessing the measured median gives 34%), too strong in 6 of 14, with the right sign in 10 of 11 changes over 0.1 eV. Lone atoms' binding, nearly all on metals, had a median error of 26% (0.53 eV; always guessing the measured median gives 15%), too strong in 21 of 26, with the right sign in 48 of 62 changes over 0.1 eV. Whether the flat cluster of six is the lower gave the observed wetting in 50 of 59 pairs, and wrongly said 'wets' in 9 and 'does not wet' in 0, while guessing that metals alone are wetted gets 50. No nitride, silica or passivated face was among these. A search of twice the effort from another seed, on 25 random pairs of this sort, ended over 0.1 eV lower for 8 of 129 structures and as much higher for 1 (by at most 1.2 eV, or 11% of that one's binding against free atoms). It found 6 forms that the first hadn't, and missed 3. With a denser mesh (and a metal one layer thicker) or a wider sheet, the binding per atom of 12 clusters of four against free atoms moved by at most 0.09 eV (2%). Heaped less flat moved by at most 0.11 eV (10% of its mean size), but for one case whose new search missed the lowest heap, by 2.0 eV.", "note": "Its flat form's atoms differ in height by 0.8 Å, so that form isn't a level layer.", "energies_eV": {"heaped less flat, for the whole cluster (positive if flat is lower)": {"r²SCAN+rVV10": 0.14, "PBEsol": -0.2, "rev-vdW-DF2": -0.07, "HSE06+D3(BJ)": 0.24}, "binding per atom, against lone adatoms": {"r²SCAN+rVV10": 0.24, "PBEsol": 0.3, "rev-vdW-DF2": 0.37, "HSE06+D3(BJ)": 0.28}, "binding of the last atom, against a lone adatom": {"r²SCAN+rVV10": 0.37, "PBEsol": 0.41, "rev-vdW-DF2": 0.48}, "energy per atom over the bulk metal": {"r²SCAN+rVV10": 0.43, "PBEsol": 0.36, "rev-vdW-DF2": 0.33}, "binding per atom, against free atoms": {"r²SCAN+rVV10": 2.74, "PBEsol": 2.73, "rev-vdW-DF2": 2.43, "HSE06+D3(BJ)": 2.57}, "binding against two clusters, of 4 and 2 atoms": {"r²SCAN+rVV10": 0.58, "PBEsol": 0.65, "rev-vdW-DF2": 0.5, "HSE06+D3(BJ)": 0.61}, "binding against two clusters, of 3 and 3 atoms": {"r²SCAN+rVV10": 0.59, "PBEsol": 0.84, "rev-vdW-DF2": 0.59}}, "agreement_on_the_sign": {"heaped less flat, for the whole cluster (positive if flat is lower)": "the methods disagree", "binding per atom, against lone adatoms": "all 4 methods agree"}, "structures_in_r²SCAN+rVV10": {"surface_cell_ang": [[13.16, 0.0], [-6.58, 11.4]], "flat": {"shape": "three-dimensional", "raised_atoms": 0, "distances_between_neighbours_ang": [2.69, 2.69, 2.69, 2.78, 2.78, 2.78, 2.89, 2.89, 2.89], "each_atom's_nearest_in_the_slab_ang": ["Si 2.48, N 2.49, N 2.55", "Si 2.48, N 2.50, N 2.55", "Si 2.51, N 2.55", "Si 2.51, N 2.55", "Si 2.48, N 2.50, N 2.55", "Si 2.51, N 2.55"], "heights_over_the_clean_slab's_highest_atom_but_H_ang": [1.14, 1.14, 1.95, 1.95, 1.14, 1.95], "largest_move_of_a_slab_atom_but_H_ang": 0.28, "bader_charge_e": 0.86, "atoms'_Hirshfeld_moments_muB": [0.0, 0.0, 0.0, 0.0, 0.0, 0.0], "moment_of_the_cell_muB": 0.0, "highest_filled_and_lowest_empty_level_on_the_mesh_from_the_vacuum_eV": [-4.96, -3.37], "binding_within_the_cluster_lifted_off_and_frozen_eV": 8.91, "binding_of_that_frozen_cluster_to_the_slab_eV": 7.56, "distance_to_its_periodic_image_ang": 8.0, "atoms_from_its_middle_ang": ["Ag 3.00 0.92 -0.40", "Ag -0.71 -3.05 -0.40", "Ag -1.50 -0.40 0.40", "Ag 0.41 1.50 0.40", "Ag -2.29 2.14 -0.40", "Ag 1.10 -1.10 0.40"], "nearest_slab_atoms_ang": ["Si -2.62 0.10 -1.79", "Si 1.40 2.22 -1.79", "Si 1.22 -2.32 -1.79", "N 4.56 2.33 -1.74", "N -4.30 2.78 -1.73", "N -0.26 -5.12 -1.74", "N -2.10 -1.47 -1.83", "N 2.32 -1.08 -1.83", "N -0.22 2.55 -1.83", "Si -1.52 -2.22 -3.22", "Si 2.69 -0.21 -3.22", "Si -1.16 2.43 -3.22", "N 0.22 -2.40 -3.24", "N 1.97 1.40 -3.24", "N -2.19 1.01 -3.24", "N -4.41 -0.01 -1.57", "N 2.19 3.83 -1.57", "N 2.22 -3.81 -1.57", "N 4.41 0.00 -3.24", "N -2.21 -3.82 -3.24", "N -2.20 3.82 -3.24", "Si -5.18 1.44 -2.01", "Si 3.84 3.76 -2.01", "Si 1.34 -5.20 -2.01"]}, "heaped": {"shape": "three-dimensional", "raised_atoms": 1, "distances_between_neighbours_ang": [2.7, 2.71, 2.72, 2.8, 2.81, 2.82, 3.14, 3.49], "each_atom's_nearest_in_the_slab_ang": ["N 2.29, Si 2.43", "N 2.20, N 2.34", "N 2.19, Si 2.43", "N 2.21, Si 2.42", "N 2.27, N 2.30, N 2.37", "Si 4.42"], "heights_over_the_clean_slab's_highest_atom_but_H_ang": [1.39, 0.79, 1.32, 1.32, 0.19, 3.51], "largest_move_of_a_slab_atom_but_H_ang": 0.45, "bader_charge_e": 1.18, "atoms'_Hirshfeld_moments_muB": [0.0, 0.0, 0.0, 0.0, 0.0, 0.0], "moment_of_the_cell_muB": 0.0, "highest_filled_and_lowest_empty_level_on_the_mesh_from_the_vacuum_eV": [-4.47, -3.75], "binding_within_the_cluster_lifted_off_and_frozen_eV": 5.89, "binding_of_that_frozen_cluster_to_the_slab_eV": 10.44, "distance_to_its_periodic_image_ang": 6.4, "atoms_from_its_middle_ang": ["Ag 1.03 -0.37 -0.03", "Ag -1.62 -1.95 -0.63", "Ag 3.25 1.33 -0.10", "Ag 0.66 2.42 -0.10", "Ag -4.99 -2.64 -1.23", "Ag 1.67 1.21 2.09"], "nearest_slab_atoms_ang": ["N 3.91 0.00 -1.71", "N -0.55 -0.35 -1.69", "N 1.45 3.69 -1.72", "N -5.15 -0.42 -1.67", "N -6.82 -3.96 -1.66", "N -2.89 -3.63 -1.66", "Si -0.96 1.33 -1.53", "Si 3.06 3.24 -1.58", "Si 2.73 -1.20 -1.55", "N -0.61 -2.72 -3.08", "Si -2.33 -2.87 -3.14", "Si -3.52 -0.32 -1.87", "Si -7.78 -2.66 -1.92", "Si -3.57 -5.13 -1.90", "N -2.95 -1.26 -3.19", "Si 0.08 -1.12 -3.09", "N -7.25 -1.63 -3.16", "N -4.72 -5.14 -3.14", "Si 4.31 0.91 -3.07", "Si 0.44 3.56 -3.06", "Si -6.13 -0.28 -3.07", "N -0.57 2.12 -3.08", "N 3.61 2.51 -3.10", "Si -6.46 -4.88 -3.06", "N 1.81 -1.30 -3.09"]}}, "states_in_HSE06+D3(BJ)": {"flat": {"moment_of_the_cell_muB": 0.0, "highest_filled_and_lowest_empty_level_on_the_mesh_from_the_vacuum_eV": [-5.13, -3.12]}, "heaped": {"moment_of_the_cell_muB": 0.0, "highest_filled_and_lowest_empty_level_on_the_mesh_from_the_vacuum_eV": [-4.59, -3.35]}, "clean slab": {"band_edges_from_the_vacuum_on_a_3x3_mesh_through_Gamma_eV": [-6.75, -3.02]}, "D3's_part_of_heaped_less_flat_which_can_jump_with_coordination_eV": -0.01}, "lone_adatom": {"binding_against_the_free_atom_eV": {"r²SCAN+rVV10": 2.51, "PBEsol": 2.42, "rev-vdW-DF2": 2.06, "HSE06+D3(BJ)": 2.29}, "in_r²SCAN+rVV10": {"each_atom's_nearest_in_the_slab_ang": ["N 2.31, N 2.34, N 2.40"], "heights_over_the_clean_slab's_highest_atom_but_H_ang": [0.25], "largest_move_of_a_slab_atom_but_H_ang": 0.37, "bader_charge_e": 0.47, "atoms'_Hirshfeld_moments_muB": [0.1], "moment_of_the_cell_muB": 1.0, "highest_filled_and_lowest_empty_level_on_the_mesh_from_the_vacuum_eV": [-4.96, -3.75]}}, "free_atom's_unpaired_electrons": {"r²SCAN+rVV10": 1.0, "PBEsol": 1.0, "rev-vdW-DF2": 1.0, "HSE06+D3(BJ)": 1.0}, "bulk_metal_cohesive_energy_eV": {"r²SCAN+rVV10": 3.17, "PBEsol": 3.09, "rev-vdW-DF2": 2.77}, "clean_slab_in_r²SCAN+rVV10": {"band_edges_from_the_vacuum_on_a_3x3_mesh_through_Gamma_eV": [-6.19, -3.34]}, "other_runs": "Those of the lone adatom, the clean slab and the other references are in this pair's record of two atoms, and each smaller cluster's in its own.", "run_times": ["relaxations with a learned potential, and not DFT, 5 runs (129 atoms): 1 to 31 s each on one shared H100.", "search for a cluster's structures on the learned potential PET-MAD-S v1.6.0 (129 atoms): 1,496 s on 8 vCPUs (AMD EPYC).", "search for a cluster's structures on the learned potential PET-OMat-S v1.0.0 (129 atoms): 819 s on 8 vCPUs (AMD EPYC).", "r²SCAN+rVV10 points of a first look at a cluster, in the DFT code, 9 runs (129 atoms): 84 to 249 s each on 8 vCPUs (AMD EPYC, AMD EPYC 9755, Intel Xeon).", "r²SCAN+rVV10 points of a first look at a cluster (first steps chosen on PET-MAD-S v1.6.0, corrected to them), in the DFT code, 6 runs (129 atoms): 98 to 295 s each on 8 vCPUs (AMD EPYC, Intel Xeon).", "r²SCAN+rVV10 points of a first look at a cluster (first steps chosen on PET-OMat-S v1.0.0, corrected to them), in the DFT code, 6 runs (129 atoms): 100 to 240 s each on 8 vCPUs (AMD EPYC, AMD EPYC 9755, Intel Xeon).", "r²SCAN+rVV10 points that relax a cluster (first steps chosen on PET-MAD-S v1.6.0, corrected to them), in the DFT code, 2 runs (129 atoms): 32 to 279 s each on 8 vCPUs (AMD EPYC).", "r²SCAN+rVV10 points that relax a cluster (first steps chosen on PET-OMat-S v1.0.0, corrected to them), in the DFT code, 2 runs (129 atoms): 131 to 186 s each on 8 vCPUs (AMD EPYC).", "r²SCAN+rVV10 points that relax a cluster, in the DFT code (129 atoms): 56 s on 8 vCPUs (AMD EPYC).", "r²SCAN+rVV10 points that relax a cluster, with the search for lower states (first steps chosen on PET-MAD-S v1.6.0, corrected to them), in the DFT code (129 atoms): 300 s on 16 vCPUs (Intel Xeon 6975P-C).", "r²SCAN+rVV10 points that relax a cluster, with the search for lower states (first steps chosen on PET-OMat-S v1.0.0, corrected to them), in the DFT code (129 atoms): 338 s on 16 vCPUs (AMD EPYC).", "r²SCAN+rVV10 points that relax a cluster, with the search for lower states, in the DFT code (129 atoms): 1,064 s on 16 vCPUs (AMD EPYC).", "PBEsol points that relax a cluster, with the search for lower states (first steps chosen on PET-MAD-S v1.6.0, corrected to them), in the DFT code (129 atoms): 158 s on 16 vCPUs (Intel Xeon 6975P-C).", "rev-vdW-DF2 points that relax a cluster, with the search for lower states (first steps chosen on PET-MAD-S v1.6.0, corrected to them), in the DFT code (129 atoms): 232 s on 16 vCPUs (Intel Xeon).", "HSE06+D3(BJ) single point of a cluster on its slab, with the search for lower states, in the DFT code, 2 runs (129 atoms): 1,416 to 3,769 s each on 32 vCPUs (Intel Xeon).", "r²SCAN+rVV10 single points of a cluster lifted off its slab, with the search for lower states, in the DFT code, 2 runs (6 atoms): 48 to 487 s each on 8 vCPUs (AMD EPYC 9755).", "PBEsol points that relax a cluster, with the search for lower states (first steps chosen on PET-OMat-S v1.0.0, corrected to them), in the DFT code (129 atoms): 341 s on 16 vCPUs (Intel Xeon).", "rev-vdW-DF2 points that relax a cluster, with the search for lower states (first steps chosen on PET-OMat-S v1.0.0, corrected to them), in the DFT code (129 atoms): 220 s on 16 vCPUs (Intel Xeon)."]}